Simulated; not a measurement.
{"material": "Pnma Sb₂Se₃(100) on R3m BaTiO₃(11-20)", "family": "junctions of semiconductors and insulators", "design": {"substrate": "BaTiO3 R3m", "film": "Sb2Se3", "fit": 1}, "method": "One abrupt interface between two stoichiometric slabs in vacuum, at 0 K, with the film strained to the substrate. Indices are on the axes of each space group's standard setting. Each crystal was relaxed beforehand in r²SCAN+rVV10 in VASP. The learned potential PET-MAD ranked its faces and endings, and with D3 chose the arrangement, and but for magnetic metals and some other magnets set the film's thinning and inner displacements and each slab's far face, which DFT holds as they are. r²SCAN+rVV10 in our DFT code (PAW, 480 eV, dipole correction) relaxed up to 6 Å on each side of the interface, and the same atoms of each slab alone, for up to three pairs of endings. The values are those of the pair with the highest work of separation less the cost of its two cuts, which is the potential's less what the bare slabs gain in DFT. Band edges are those of the unstrained bulk crystals in HSE06, plus any spin–orbit shift from r²SCAN in VASP, lined up by the atoms' potentials in each slab's middle, and followed to the interface along any field there.", "check_against_measurements": {"summary": "The valence offsets were compared with published measurements on 103 pairs, whatever face was measured, and the conduction offsets on 40, many of them derived from measured gaps. They were 0.91 and 0.93 eV off (root mean square). Half of the valence offsets were within 0.38 eV, but 19 missed by over 1 eV, and the worst by 3.9 eV. Sorted afterwards, those with a face that is said to be made neutral by a partly filled plane, or with a warning of a field, did no better than predicting no change, and those with a gap of over 6 eV were about 1.2 eV off. The work and the dipole are unchecked. About a fifth of the library was added after this comparison: most of its magnets, ordered alloys and semimetals, every crystal of over 24 atoms, and those with Pr, Nd or a noble gas.", "properties": {"valence offset": {"bar": "missed, with a mean error in a change of 0.92 eV, against a bar of 0.35 and 1.76 for predicting no change", "least_change_taken_as_resolved": "0.95 eV"}, "conduction offset": {"bar": "missed, with a mean error in a change of 0.70 eV, against a bar of 0.35 and 1.42 for predicting no change", "least_change_taken_as_resolved": "0.95 eV"}}}, "warnings": ["Nothing tests how far the two crystals would react in time, or whether this interface could be grown. Other faces, endings or oxygen contents can give very different values."], "caution": "Some of these results are doubtful; see the notes after them.", "substrate": {"formula": "BaTiO3", "space_group": "R3m", "lattice_lengths_A": [5.654, 5.654, 6.944], "face": "(11-20)", "cells_in_the_ending": 1, "outer_planes_before_relaxing": "O, BaTiO at 1.4 Å, O₂ at 2.8 Å (the cut goes through a plane of O₂, and leaves it partly filled, with O)", "on_the_relaxed_bare_face": "each element's outermost atom lies at a depth of 0.0 Å for O, 1.0 Å for Ba and 1.2 Å for Ti", "hse06_gap_eV": 3.67, "r2scan_rvv10_gap_without_spin_orbit_coupling_eV": 2.6, "spin_orbit_coupling_included": true, "bare_ionisation_energy_eV": 7.01, "bare_electron_affinity_eV": 3.35}, "film": {"formula": "Sb2Se3", "space_group": "Pnma", "lattice_lengths_A": [11.993, 3.991, 11.636], "face": "(100)", "cells_in_the_ending": 1, "outer_planes_before_relaxing": "Se, SbSe at 0.9 Å, SbSe at 2.0 Å, SbSe at 3.0 Å", "on_the_relaxed_bare_face": "each element's outermost atom lies at a depth of 0.0 Å for Se and 0.9 Å for Sb", "note": "The lattice lengths are the unstrained crystal's, and the bare levels the strained film's.", "hse06_gap_eV": 1.34, "r2scan_rvv10_gap_without_spin_orbit_coupling_eV": 1.12, "spin_orbit_coupling_included": true, "bare_ionisation_energy_eV": 5.48, "bare_electron_affinity_eV": 4.14}, "fit": "1 cell of Sb₂Se₃(100) on 2 of BaTiO₃(11-20), with [010] along [1-10-1], in 45.3 Å² and 110 atoms; the film is strained by +0.3% and −2.6% in the plane and +1.5% along its normal", "values": {"valence_offset_eV": 1.54, "conduction_offset_eV": -0.79, "work_of_separation_J_per_m2": 0.55, "shortest_distance_across_A": 3.01, "interface_dipole_eV": 0.01, "alignment": "straddling (type I), with the lower conduction edge in Sb₂Se₃ and the higher valence edge in Sb₂Se₃"}, "standard_errors": {}, "definitions": {"valence_offset_eV": "The film's valence edge less the substrate's.", "conduction_offset_eV": "The film's conduction edge less the substrate's.", "work_of_separation_J_per_m2": "The energy to part the interface into two relaxed slabs, with the film still strained.", "shortest_distance_across_A": "The shortest distance between an atom of the substrate and one of the film.", "interface_dipole_eV": "How far joining raises the film's levels against the substrate's, from where a common vacuum level puts them."}, "search": ["the learned potential PET-MAD, with D3's dispersion, relaxed 32 placings, and has a work of separation of 0.60 J/m² for this one", "BaTiO₃ ends, before relaxing and in one cell of its face, in O, BaTiO at 1.4 Å, O₂ at 2.8 Å (the cut goes through a plane of O₂, and leaves it partly filled, with O)", "Sb₂Se₃ ends, before relaxing and in one cell of its face, in Se, SbSe at 0.9 Å, SbSe at 2.0 Å, SbSe at 3.0 Å"], "other_endings": [], "bonding": "shortest distance across 3.01 Å (Se–O, the film's atom first); contacts within 1.17 times their covalent radii and 0.7 Å of both atoms' shortest: Se–Ti 2.2 per nm² at 3.02 Å, Se–Ba 6.6 per nm² at 3.46–3.55 Å", "structure": {"cell_A": [[4.002, 0.0, 0.0], [0.031, 11.329, 0.0], [0.0, 0.0, 57.6]], "symbols": "O Ba Ti O O O Ba Ti O O O Ba Ti O O O Ba Ti O O O Ba Ti O O O Ba Ti O O O Ba Ti O O O Ba Ti O O O Ba Ti O O O Ba Ti O O O Ba Ti O O O Ba Ti O O O Ba Ti O O O Ba Ti O O Se Sb Se Se Sb Sb Se Se Sb Se Se Sb Se Se Sb Sb Se Se Sb Se Se Sb Se Se Sb Sb Se Se Sb Se Se Sb Se Se Sb Sb Se Se Sb Se", "substrate_atoms": 70, "positions_from_the_learned_potential_A": [[1.98, 4.23, 6.73], [4.0, 5.64, 7.77], [2.0, 3.03, 7.99], [3.96, 2.67, 7.91], [1.97, 4.16, 9.4], [1.96, 1.24, 9.25], [4.01, 2.82, 10.76], [2.06, 0.08, 10.71], [3.94, 5.61, 10.71], [1.96, 1.34, 12.13], [1.97, 4.17, 12.16], [4.01, 5.66, 13.56], [2.05, 2.89, 13.56], [3.94, 2.77, 13.56], [1.97, 4.17, 14.96], [1.96, 1.34, 14.99], [4.01, 2.83, 16.39], [2.04, 0.05, 16.39], [3.95, 5.6, 16.39], [1.96, 1.34, 17.78], [1.97, 4.17, 17.82], [4.01, 5.66, 19.21], [2.05, 2.89, 19.21], [3.94, 2.77, 19.21], [1.97, 4.16, 20.59], [1.96, 1.35, 20.68], [4.01, 2.81, 22.04], [2.06, 0.1, 22.1], [3.94, 5.59, 22.07], [1.96, 1.26, 23.54], [1.97, 4.13, 23.4], [4.0, 5.67, 24.94], [2.02, 3.03, 24.87], [3.95, 2.74, 24.91], [1.98, 4.34, 26.06], [1.99, 9.9, 6.73], [4.01, 11.31, 7.77], [2.02, 8.7, 7.99], [3.98, 8.33, 7.91], [1.99, 9.82, 9.4], [1.97, 6.91, 9.25], [4.02, 8.49, 10.76], [2.07, 5.74, 10.71], [3.96, 11.28, 10.71], [1.98, 7.0, 12.13], [1.98, 9.83, 12.16], [4.03, 11.33, 13.56], [2.06, 8.55, 13.56], [3.96, 8.44, 13.56], [1.98, 9.83, 14.96], [1.98, 7.0, 14.99], [4.02, 8.49, 16.39], [2.05, 5.72, 16.39], [3.96, 11.27, 16.39], [1.98, 7.0, 17.78], [1.98, 9.83, 17.82], [4.03, 11.33, 19.21], [2.06, 8.55, 19.21], [3.96, 8.44, 19.21], [1.98, 9.82, 20.58], [1.98, 7.0, 20.68], [4.02, 8.49, 21.99], [2.07, 5.71, 22.05], [3.95, 11.28, 22.06], [1.98, 6.89, 23.51], [1.98, 9.82, 23.35], [4.01, 11.29, 25.08], [2.01, 8.65, 24.73], [3.98, 8.31, 24.8], [1.99, 9.77, 26.04], [4.01, 7.16, 50.87], [2.01, 8.83, 49.97], [2.01, 4.14, 50.0], [4.02, 10.87, 48.77], [4.01, 5.37, 48.74], [1.99, 1.68, 47.82], [2.02, 7.83, 47.59], [3.99, 3.13, 46.69], [4.01, 9.72, 46.45], [1.98, 0.2, 45.62], [4.0, 5.86, 44.64], [2.0, 4.09, 43.85], [2.0, 8.74, 43.65], [4.0, 2.16, 42.71], [4.01, 7.41, 42.44], [2.02, 11.26, 41.73], [2.0, 5.16, 41.47], [4.02, 9.92, 40.53], [4.0, 3.24, 40.33], [2.0, 1.48, 39.53], [4.01, 7.14, 38.55], [2.02, 8.9, 37.77], [2.01, 4.27, 37.57], [4.02, 10.84, 36.62], [4.01, 5.59, 36.35], [1.99, 1.73, 35.65], [2.01, 7.84, 35.39], [3.99, 3.08, 34.45], [4.01, 9.76, 34.24], [1.98, 0.2, 33.45], [3.98, 5.81, 32.48], [1.97, 3.96, 31.63], [1.98, 8.68, 31.46], [3.98, 2.24, 30.48], [3.98, 7.19, 30.27], [1.99, 10.82, 29.74], [1.98, 5.18, 29.29], [4.0, 9.84, 28.3], [3.98, 3.21, 28.05], [1.97, 1.48, 27.43]], "relaxed_positions_A": [[1.98, 4.23, 6.73], [4.0, 5.64, 7.77], [2.0, 3.03, 7.99], [3.96, 2.67, 7.91], [1.97, 4.16, 9.4], [1.96, 1.24, 9.25], [4.01, 2.82, 10.76], [2.06, 0.08, 10.71], [3.94, 5.61, 10.71], [1.96, 1.34, 12.13], [1.97, 4.17, 12.16], [4.01, 5.66, 13.56], [2.05, 2.89, 13.56], [3.94, 2.77, 13.56], [1.97, 4.17, 14.96], [1.96, 1.34, 14.99], [4.01, 2.83, 16.39], [2.04, 0.05, 16.39], [3.95, 5.6, 16.39], [1.96, 1.34, 17.78], [1.97, 4.17, 17.82], [4.01, 5.66, 19.21], [2.05, 2.89, 19.21], [3.94, 2.77, 19.21], [1.97, 4.17, 20.6], [1.96, 1.35, 20.68], [4.01, 2.8, 22.04], [2.06, 0.08, 22.08], [3.95, 5.58, 22.06], [1.96, 1.25, 23.54], [1.97, 4.13, 23.4], [4.0, 5.65, 24.91], [2.02, 3.01, 24.84], [3.96, 2.73, 24.9], [1.98, 4.31, 26.06], [1.99, 9.9, 6.73], [4.01, 11.31, 7.77], [2.02, 8.7, 7.99], [3.98, 8.33, 7.91], [1.99, 9.82, 9.4], [1.97, 6.91, 9.25], [4.02, 8.49, 10.76], [2.07, 5.74, 10.71], [3.96, 11.28, 10.71], [1.98, 7.0, 12.13], [1.98, 9.83, 12.16], [4.03, 11.33, 13.56], [2.06, 8.55, 13.56], [3.96, 8.44, 13.56], [1.98, 9.83, 14.96], [1.98, 7.0, 14.99], [4.02, 8.49, 16.39], [2.05, 5.72, 16.39], [3.96, 11.27, 16.39], [1.98, 7.0, 17.78], [1.98, 9.83, 17.82], [4.03, 11.33, 19.21], [2.06, 8.55, 19.21], [3.96, 8.44, 19.21], [1.98, 9.82, 20.58], [1.98, 7.0, 20.67], [4.02, 8.48, 21.99], [2.07, 5.71, 22.04], [3.96, 11.28, 22.07], [1.98, 6.88, 23.51], [1.98, 9.82, 23.36], [4.01, 11.27, 25.05], [2.01, 8.64, 24.73], [3.98, 8.3, 24.79], [1.99, 9.76, 26.04], [4.0, 7.17, 50.88], [2.0, 8.83, 49.99], [1.99, 4.14, 50.02], [4.0, 10.88, 48.79], [3.99, 5.38, 48.76], [1.97, 1.68, 47.84], [2.0, 7.84, 47.61], [3.97, 3.14, 46.71], [3.99, 9.73, 46.47], [1.97, 0.2, 45.64], [3.98, 5.86, 44.66], [1.98, 4.1, 43.87], [1.98, 8.75, 43.67], [3.98, 2.17, 42.73], [3.99, 7.42, 42.46], [2.0, 11.27, 41.75], [1.98, 5.17, 41.49], [4.0, 9.92, 40.55], [3.98, 3.25, 40.35], [1.98, 1.49, 39.55], [3.99, 7.15, 38.57], [2.0, 8.91, 37.79], [1.99, 4.27, 37.58], [4.0, 10.84, 36.64], [3.99, 5.59, 36.36], [1.97, 1.74, 35.67], [2.0, 7.85, 35.4], [3.97, 3.09, 34.47], [4.0, 9.77, 34.26], [1.97, 0.2, 33.47], [3.97, 5.83, 32.55], [1.97, 3.96, 31.69], [1.98, 8.72, 31.51], [3.97, 2.25, 30.52], [3.98, 7.23, 30.36], [1.99, 10.86, 29.68], [1.97, 5.19, 29.37], [3.99, 9.82, 28.29], [3.97, 3.23, 28.07], [1.97, 1.47, 27.44]], "largest_force_eV_per_A": 0.032}, "notes_on_the_results": {"warnings": ["BaTiO₃'s bare levels, and so the dipole, are those of its partly filled plane, and may be far from a real surface's. So may the line-up, where the crystals hardly bond."]}, "run_times": ["structure search with the learned potential PET-MAD and D3 (110 atoms): 264 s on 16 vCPUs (AMD EPYC).", "r²SCAN+rVV10 potentials and edges of a bulk crystal in our DFT code, 2 runs (5 to 20 atoms): 8 to 27 s each on 16 vCPUs (AMD EPYC, Intel Xeon).", "HSE06 band edges of a bulk crystal in our DFT code, 2 runs (5 to 20 atoms): 6 to 43 s each on 16 vCPUs (AMD EPYC).", "r²SCAN+rVV10 relaxation of a slab in our DFT code, 3 runs (40 to 110 atoms): 43 to 358 s each on 16 vCPUs (AMD EPYC).", "r²SCAN+rVV10 single point of a slab in our DFT code, 3 runs (40 to 110 atoms): 21 to 129 s each on 16 vCPUs (AMD EPYC)."]}